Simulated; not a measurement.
{"formula": "Ba3ScIn4", "space_group": "P4/mmm", "property": "Bader charges", "method": {"name": "r²SCAN, with Bader's analysis of the density", "program": "our DFT code", "known_error": "In our tests on over 100 crystals, our DFT code's and VASP's mean charges of an element differed by 0.01 e in the median, and by about 0.3 e at most, in perchlorates, where our DFT code's match a calculation with all the electrons."}, "notes": ["Sites are numbered by element in the order of the structure's list, and are given only where an element's atoms differ by 0.05 e or more.", "A Bader charge is not an oxidation state: in a salt it's usually smaller, and in an alloy it also counts how the atoms share the space.", "Our own script averages the atoms' charges, and gives any maximum of the density on a bond between two like atoms of a non-metal or metalloid to those atoms.", "Electrons between the atoms, as in an electride, count as an atom's unless the density has a maximum there."], "values": {"mean_charges_e": {"Ba": 1.07, "Sc": 1.38, "In": -1.15}, "charges_of_unlike_sites_e": {"In1": -1.1, "In2": -1.2}, "mean_basin_volumes_Å3": {"Ba": 30.1, "Sc": 14.7, "In": 40.5}}, "structure": {"cell": {"a": 3.863, "c": 17.906}, "sites": [["Ba", "1a", 0, 0, 0], ["Ba", "2g", 0, 0, 0.2746], ["Sc", "1b", 0, 0, 0.5], ["In", "2h", 0.5, 0.5, 0.138], ["In", "2h", 0.5, 0.5, 0.4135]], "relaxed_in": "r²SCAN", "starting_structure": "a guess, made by putting other elements into a known structure and scaling its cell"}, "ground_state": {"method": "r²SCAN", "program": "our DFT code", "energy_above_hull_meV_per_atom": 84, "magnetic_order": "none"}, "run_times": {"this_property": ["Our DFT code, r²SCAN single point with Bader charges (8 atoms, 324 k-points): 19 s on 4 vCPUs (AMD EPYC)."]}}